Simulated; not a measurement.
{"formula": "FrK2H3", "space_group": "P-3m1", "property": "band gap", "method": {"name": "HSE06, without phonons or spin–orbit coupling, but for the values that name the coupling", "program": "dft", "known_error": "In our tests on 150 semiconductors to which it gave 1 to 4 eV, HSE06 missed the measured gap by 0.3 eV on average, and was up to about 1 eV too narrow in ionic ones."}, "notes": ["The change that spin–orbit coupling makes to the gap is from HSE06 made self-consistent with it.", "The remaining notes are on the crystal's structure and ground state.", "Nearly all the compounds of Fr from which the hull is built are copies of like elements' compounds, so a missing competing phase is likelier than usual."], "structure": {"cell": {"a": 4.143, "c": 10.304}, "sites": [["Fr", "1a", 0, 0, 0], ["K", "2d", "1/3", "2/3", 0.3472], ["H", "1b", 0, 0, 0.5], ["H", "2d", "1/3", "2/3", 0.8031]], "relaxed_in": "r²SCAN+rVV10", "starting_structure": "a guess, made by putting other elements into another crystal's structure, with its cell estimated from like compounds, by learned potentials and a fit to DFT's volumes"}, "values": {"band_gap_eV": 3.26, "gap_type": "direct", "valence_top_at": "A", "conduction_bottom_at": "A", "least_direct_gap_eV": 3.26, "band_gap_with_spin_orbit_eV": 3.23, "least_direct_gap_with_spin_orbit_eV": 3.23}, "ground_state": {"method": "r²SCAN+rVV10", "program": "dft", "energy_above_hull_meV_per_atom": 19, "band_gap_eV": 2.65, "band_gap_with_spin_orbit_eV": 2.64, "magnetic_order": "none"}, "run_times": {"this_property": ["HSE06 single point (6 atoms, 72 k-points): 11 s on 16 vCPUs (Intel Xeon).", "HSE06 single point with band energies (6 atoms, 36 k-points, bands at 2 k-points): 14 s on 16 vCPUs (Intel Xeon).", "HSE06+SOC single point with band energies (6 atoms, 36 k-points, bands at 2 k-points): 12 min on 16 vCPUs (Intel Xeon).", "Together these used 3.3 vCPU-hours."]}}